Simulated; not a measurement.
{"formula": "CaLaO(BO3)", "space_group": "Pnma", "property": "band gap", "method": {"name": "HSE06, without phonons or spin–orbit coupling, but for the values that name the coupling", "program": "dft"}, "structure": {"cell": {"a": 10.615, "b": 3.788, "c": 10.026}, "sites": [["Ca", "4c", 0.0764, 0.25, 0.1904], ["La", "4c", 0.1293, 0.25, 0.5802], ["B", "4c", 0.1875, 0.25, 0.872], ["O", "4c", 0.0621, 0.25, 0.8327], ["O", "4c", 0.2179, 0.25, 0.0065], ["O", "4c", 0.2813, 0.25, 0.7746], ["O", "4c", 0.4938, 0.25, 0.1072]], "relaxed_in": "r²SCAN", "starting_structure": "a guess, made by putting other elements into another crystal's structure, and relaxing or resizing it with learned potentials"}, "values": {"band_gap_eV": 5.49, "gap_type": "direct", "valence_top_at": "Γ", "conduction_bottom_at": "Γ", "least_direct_gap_eV": 5.49, "band_gap_with_spin_orbit_eV": 5.49}, "ground_state": {"method": "r²SCAN", "program": "dft", "energy_above_hull_meV_per_atom": 29, "band_gap_eV": 4.38, "magnetic_order": "none"}, "notes_on_the_results": {"notes": ["Spin–orbit coupling doesn't change the gap in r²SCAN on this structure, and so is taken not to change HSE06's."], "on_the_method": {"known_error": "In our tests on crystals other than halides to which it gave 4 to 6 eV, HSE06 missed 14 measured band gaps by 0.4 eV on average, nearly always too narrow, and 28 edges of absorption by as much, either way."}}, "run_times": {"this_property": ["HSE06 single point with band energies (28 atoms, 12 k-points, bands at 4 k-points): 33 s on 16 vCPUs (AMD EPYC).", "r²SCAN+SOC single point with band energies (28 atoms, 24 k-points, with a search for the band edges over many further k-points): 40 s on 16 vCPUs (AMD EPYC).", "Together these used 19 vCPU-minutes.", "Of these, the runs added for a study of the band edges with spin–orbit coupling (methods run: r²SCAN+SOC) used 11 vCPU-minutes.", "A calculation may also rest on runs that weren't added for it."]}}